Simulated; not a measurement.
{"film": "amorphous Ga₂O₃", "defect": "one F in place of an O", "series": "F atoms in place of O in amorphous Ga₂O₃, from site to site", "method": "Plane-wave PAW DFT in our DFT code, at the one k-point (¼, ¼, ¼) and at the film's own fixed lattice. r²SCAN found the structures, with the middle of a smooth cutoff at 330 eV in the searches and then at 540 eV. HSE06, DD-PBE0 and HISS are single points at those structures, at 510 eV. DD-PBE0 has 1/ε∞ = 0.307 of exact exchange, by the film's calculated ε∞, and HISS is a double range-separated hybrid. An even number of electrons was relaxed without spin, and then tested for a lower magnetic state in r²SCAN, but not in the hybrids. \"HSE06, relaxed\" is no single point, but has each structure converged again in HSE06. At each charge DFT relaxed starting structures about the site. Where a first round of those gave a form of the wanted sort, with an even number of electrons, a learned potential proposed more. The lowest form of that sort was taken, which needn't be the lowest in the cell. Where hops were searched, it then settled, step by step, into any lower minimum that it reaches with its charge kept, either over less than 0.2 eV or, if that minimum is no hop away, by a way no higher than its lowest hop. The film wasn't annealed about it. At +1 it's the ion F⁻ at the chosen O's site, or within 2.5 Å of it. At −1, r²SCAN searched for a form that traps two further electrons on metals, of which one lies within 4.2 Å of that site or of the ion. Where there is none, or the level (+1/−1) lies over the conduction edge, it's a shallow donor as far as this search shows, and any such trap is at most metastable. Its starts had the ion at or beside its site, so that form and level are for an ion that has had no time to diffuse away. Parting into a neutral vacancy and a distant ion is often lower, and is estimated apart, where both were calculated. That adds the vacancy's formation energy to that of the added ion that is its cell's lowest in r²SCAN, with no interaction or barrier. Charge 0 wasn't searched, since all three traps of one electron that we tested gave it to the band in a larger cell. A hop moves the defect by over 1.5 Å, or changes which anions are bonded to each other. It keeps its charge all the way, and in r²SCAN has a barrier back of at least 0.15 eV. Ways on which the charge leaves for a band weren't aimed at, and don't count. A move of under 2.5 Å counts only if the ion both loses a metal and gains one. Changing places with an O was hardly searched. A hop may only cross the void that it's in, and leaving that can take several times as much, so the lowest doesn't show how mobile it is. Its hops were aimed at places between the film's atoms. Most leave its own site vacant, though an O may move in. Those by way of a second vacancy, which may be far lower, weren't searched. A hop's barrier is r²SCAN's highest saddle over the start, with no zero-point energy or correction for images. Where it has several, those within 0.1 eV of that one were tested too, and some lower ones, as where its prefactor is large. Its rate adds the waiting time over any of them that lengthens the wait by a quarter or more in some method. An untested one may still be the slowest. A rate is along that one way, and counts no time in any minimum but the start. A hop's end may fall further. A single hop may be undone, so these aren't the activation energies of diffusion. Climbing-image nudged elastic bands (NEBs) ran towards the likeliest neighbouring minima. A saddle was sought at each hump, and any that converged was relaxed down both sides, until saddles, or NEBs with no hump, joined the two ends, or a few rounds had run. The lowest hops found are given, with each sort of end in turn. Rates are from harmonic transition-state theory with quantum modes and no thermal expansion, times Skodje and Truhlar's tunnelling factor for a parabolic barrier. A prefactor is one saddle's rate divided by exp(−barrier/kT), so it includes the zero-point energy, which the barrier leaves out. Every method's rate has r²SCAN's prefactor, in which any other mode within 15 cm⁻¹ of zero counts as 15. The modes are the whole cell's, at the lower cutoff. Structures and charges are r²SCAN's. A way that was still unjoined after a few rounds of NEBs was dropped, unless those put it under every joined hop, in which case more were run. In, Ga and Zn count as bonded to O, F or N within 2.65, 2.35 and 2.5 Å, and to Cl within 0.35 more. Two anions are bonded within 2.1 Å, or 2.3 with Cl. A metal's count of O leaves out an added O₂. Its bond to O is broken or made if it passes that length by 0.15 Å on both sides.", "film's_making": "The film is modelled by 8 cubic, periodic and stoichiometric cells of 180 atoms, with no surface and no hydrogen of their own. A learned potential cooled each from a melt, at 10 K/ps from 1,900 to 700 K, at no pressure. r²SCAN relaxed the cells to zero pressure, though a cube keeps a shear stress of about 1 GPa, and aged them: it put a vacancy (neutral, and +2) or a proton at each O, or a hydride beside each metal atom, relaxed, undid that and relaxed again, and kept any form that was over 0.04 eV lower with no O–O or metal–metal bond. A wider search can still find lower ones. A sputtered or ALD film isn't made so, and its structure may differ.", "known_errors": "At 14 sites of seven such defects in two compositions, r²SCAN's search was repeated with about twice the starts and paths. Two, of F and Cl in an O's place, found lower starts and hadn't ended. Of the others' 14 lowest barriers, eight stayed within 0.05 eV, and six fell, by 3 to 23%, so a lower hop is often missed. Converged again in cells four times as large, in r²SCAN at the lower cutoff, 13 barriers moved by 0.06 eV (root mean square; 4% of their mean), and one of them by about 20%. Another, which moves 26 atoms, didn't converge there. At the same structures, 94 r²SCAN barriers, none of them O₂'s, differed in VASP by 0.05 eV (root mean square; 4% of their mean), and the oxide ion's by 9%. Against the RPA at the same structures, 131 barriers of F, Cl, N₂ and the oxide ion differed by 8% in r²SCAN, 4% in HSE06, 5% in DD-PBE0 and 14% in HISS (root mean squares, over their mean of 1.3 eV). These defects' prefactors weren't tested, and nor was the harmonic approximation.", "lab_check": "We know of no measured barrier or rate that is surely this defect's, so these values are unchecked.", "cell": {"atoms": "Ga72 O108", "side_Å": 12.8, "film's_density_g/cm³": 5.26}, "site": "cell 7, site 179 (Ga3), an O that was chosen at random, apart from its cell's others", "charges": [{"charge": "+1", "start": {"it_is": "a fluoride ion", "its_anions": [{"atom": "F", "its_metals_(and_how_many_O_each_has)": "Ga at 1.98 Å (3 O), Ga at 2.03 Å (4 O), Ga at 2.11 Å (3 O)", "Bader_charge_e": -0.8}]}, "search": "18 relaxations at neighbouring places, 24 NEBs and 33 saddles, some of which may be the same", "hops": [{"hop": "F moves to another place", "its_move_Å": 1.97, "its_metals": {"kept": "Ga2", "lost": "Ga", "gained": "Ga"}, "from_its_site_at_the_start_and_the_end_Å": [0.1, 2.1], "an_O_ends_within_1_Å_of_where_it_was": true, "saddles_on_the_way": 3, "at_the_highest": "a rearrangement on the way", "film's_change": {"furthest_move": "O by 2.60 Å", "move_over_0.5_Å": "9 O, 1 F and 3 Ga", "bonds_broken": "9 Ga–O", "bonds_made": "7 Ga–O"}, "saddle": {"its_unstable_mode_moves_most": "O", "its_anions": [{"atom": "F", "its_metals_(and_how_many_O_each_has)": "Ga at 1.89 Å (4 O), Ga at 1.96 Å (4 O)", "Bader_charge_e": -0.78}], "moving_O's_metals": "Ga at 1.76 Å (4 O), Ga at 1.82 Å (5 O)", "atoms_within_3.5_Å_of_the_moving_O_xyz": "O 0.00 0.00 0.00; Ga -1.10 1.17 0.71; Ga 1.25 -0.16 -1.32; Ga -1.36 -2.00 -1.04; O 0.05 -1.57 -2.12; O 2.33 -1.29 -0.28; Ga 2.38 -0.49 1.39; O -0.02 2.03 1.95; O -2.48 0.16 1.41; O -0.19 -2.87 0.24; O 2.20 1.57 -1.05; O -1.84 2.51 -0.32; O -2.76 -0.53 -1.45; O 1.29 -1.24 2.72; Ga 1.61 2.72 1.00; Ga 1.59 -3.02 -0.42; O 2.72 1.30 1.73", "imaginary_wavenumber_cm⁻¹": 116}, "end": {"it_is": "a fluoride ion", "its_anions": [{"atom": "F", "its_metals_(and_how_many_O_each_has)": "Ga at 2.01 Å (4 O), Ga at 2.02 Å (4 O), Ga at 2.25 Å (4 O)", "Bader_charge_e": -0.8}]}, "end_over_the_start_eV": {"r²SCAN": -0.68, "HSE06": -0.85, "DD-PBE0": -0.96, "HISS": -1.1, "HSE06, relaxed": -0.85}, "barrier_eV": {"r²SCAN": 0.68, "HSE06": 0.67, "DD-PBE0": 0.68, "HISS": 0.76, "HSE06, relaxed": 0.68}, "barrier's_range_across_methods": {"eV": 0.09, "percent_of_their_mean": 12}, "zero-point_change_eV": 0.02, "other_saddles_that_slow_it": [{"over_r²SCAN's_highest_eV": {"r²SCAN": -0.1, "HSE06": -0.12, "DD-PBE0": -0.15, "HISS": -0.17}, "imaginary_wavenumber_cm⁻¹": 98, "zero-point_change_eV": 0.05, "prefactor_THz": {"100 °C": 0.059, "250 °C": 0.068, "400 °C": 0.073}}], "rates": {"100 °C": {"prefactor_THz": 0.12, "log10_of_the_rate_per_second": {"r²SCAN": 1.9, "HSE06": 2.0, "DD-PBE0": 1.9, "HISS": 0.8, "HSE06, relaxed": 1.9}, "range_in_decades": 1.1}, "250 °C": {"prefactor_THz": 0.12, "log10_of_the_rate_per_second": {"r²SCAN": 4.5, "HSE06": 4.6, "DD-PBE0": 4.5, "HISS": 3.8, "HSE06, relaxed": 4.5}, "range_in_decades": 0.8}, "400 °C": {"prefactor_THz": 0.13, "log10_of_the_rate_per_second": {"r²SCAN": 5.9, "HSE06": 6.0, "DD-PBE0": 6.0, "HISS": 5.4, "HSE06, relaxed": 5.9}, "range_in_decades": 0.6}}, "notes": ["Its rates count the other saddle given too, while the barrier and the prefactor beside them are those of r²SCAN's highest alone. A height over it is from single points at both saddles, as the search left them, with spin tested only at a narrow gap. Relaxed HSE06 takes HSE06's.", "Much of the cell rearranges on the way, so its barrier and prefactor may depend strongly on the cell's size."]}], "barriers_of_the_other_hops_that_were_found,_in_r²SCAN_at_the_lower_cutoff_eV": [1.06], "notes": ["r²SCAN's search also met a minimum 1.23 eV under the start, with the defect 2.6 Å away and 5 of the atoms moved by over 0.5 Å."]}], "note_on_the_runs": "A run of rough relaxations has up to four, with the time of all and the steps of the longest.", "run_times": ["rough r²SCAN relaxations of a search, in our DFT code, 5 runs (180 atoms): 723 to 2,605 s each on 4 vCPUs (AMD EPYC, Intel Xeon).", "rough r²SCAN bands, with their saddles and descents, in our DFT code, 24 runs (180 atoms): 394 to 9,475 s each on 4 vCPUs (AMD EPYC, Intel Xeon).", "r²SCAN saddle search and single point, in our DFT code (180 atoms): 744 s on 8 vCPUs (Intel Xeon).", "single points in HSE06, DD-PBE0, HISS, with the search for lower states, in our DFT code, 2 runs (180 atoms): 41 to 53 s each on one H100.", "HSE06 saddle search and single point, in our DFT code (180 atoms): 32 s on one H100.", "r²SCAN relaxation and single point, in our DFT code (180 atoms): 553 s on 8 vCPUs (Intel Xeon).", "HSE06 relaxation and single point, in our DFT code (180 atoms): 21 s on one H100.", "the whole cell's rough r²SCAN force constants, by finite differences, in our DFT code, 4 runs (180 atoms): 227 to 246 s each on one H100.", "single points in r²SCAN, HSE06, DD-PBE0, HISS, with the search for lower states, in our DFT code, 3 runs (180 atoms): 39 s each on one H100."]}